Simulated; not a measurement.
{"formula": "Gd2Re2C3", "space_group": "C2/m", "property": "orbital make-up of the electronic states", "method": {"name": "r²SCAN, with Löwdin's projections of the states", "program": "our DFT code", "known_error": "In our tests on 61 crystals, our DFT code and VASP agreed within 0.05 eV on a centre and 1 point on a share nine times in ten, but another choice of orbitals often changes a share by 10 to 60% of itself, and typically moves a centre by 0.1 eV, or by 0.3 for an early metal's d and 0.7 for a metal's p."}, "notes": ["Our DFT code projects the states on free atoms' orbitals, made orthogonal by Löwdin's method, and our own script averages over energy, so counts and shares are approximate.", "A shell's centre is the mean energy of the middle 80% of its filled states, over all its element's atoms, and its marks are the means around their 10% and 90% points. Its count includes its share of the bonds, so a formally empty shell has one too.", "r²SCAN puts Gd's filled 4f states about 3 eV too high, and its empty ones too low.", "Energies are from the Fermi level, and states are counted down to −12 eV, or −17 for Gd 5d and C 2p. A shell may have gaps between its marks, so its centre is a mean and needn't be a level. Weight in a distant band can pull a mark far out, and the centre too.", "Densities of states are of both spins, and are converged to about 5%, except beside narrow peaks and in dips. Those at the Fermi level are averaged over about 0.1 eV, so beside a steep edge they take in its tail.", "The rest of the states lies in shells that aren't named, such as most elements' outer s, or in no orbital, as between the atoms. Most metals' empty p shells aren't projected on, so their neighbours' counts and shares take in part of that weight.", "The d shell of Gd is wide enough to take in part of the neighbours' states, so its weight in the filled states and at the Fermi level can be too high.", "These states are calculated without spin–orbit coupling, which would split Gd 4f and Re 5d.", "The remaining notes are on the crystal's structure and ground state.", "r²SCAN can choose the wrong magnetic order in a metal."], "values": {"filled_shells": {"Gd 5d": {"electrons_per_atom": 2.1, "centre_eV": null, "lower_mark_eV": null, "upper_mark_eV": -0.7}, "Gd 4f": {"electrons_per_atom": 7.1, "centre_eV": -4.6, "lower_mark_eV": -4.8, "upper_mark_eV": -4.3}, "Re 5d": {"electrons_per_atom": 5.6, "centre_eV": -3.58, "lower_mark_eV": -7.5, "upper_mark_eV": -0.8}, "C 2p": {"electrons_per_atom": 3.2, "centre_eV": -4.18, "lower_mark_eV": -6.2, "upper_mark_eV": -1.9}}, "states_at_the_fermi_level_per_eV_per_atom": 0.35, "mean_states_per_eV_per_atom_in_ranges_from_the_fermi_level": {"−1.5 to 0 eV": 0.44, "−0.3 to 0 eV": 0.45, "0 to 0.3 eV": 0.3, "0 to 1.5 eV": 0.39}, "shares_at_the_fermi_level_percent": {"Re 5d": 48, "Gd 5d": 23, "C 2p": 17, "Gd 4f": 2, "the rest": 9}, "states_at_the_fermi_level_per_eV_per_atom_of_its_element": {"Gd 5d": 0.29, "Gd 4f": 0.03, "Re 5d": 0.59, "C 2p": 0.14}}, "structure": {"cell": {"a": 11.878, "b": 3.31, "c": 5.734, "beta": 115.34}, "sites": [["Gd", "4i", 0.3924, 0, 0.1885], ["Re", "4i", 0.1579, 0, 0.3204], ["C", "2a", 0, 0, 0], ["C", "4i", 0.2498, 0, 0.7308]], "relaxed_in": "r²SCAN", "starting_structure": "a guess, made by putting other elements into another crystal's structure, and relaxing or resizing it with learned potentials"}, "ground_state": {"method": "r²SCAN", "program": "our DFT code", "energy_above_hull_meV_per_atom": 0, "magnetic_order": "antiferromagnetic"}, "notes_on_the_results": {"notes": ["Part of Gd 5d lies far down, among the s bands, which pull its lower mark down to −9.7 eV, and can pull its centre too, which comes out at −3.25 eV, so neither is given as a value.", "Within 1.5 eV of the Fermi level the density of states, per eV and atom and averaged over about 0.1 eV, is highest (0.71) at the lower end of that range. Within 1.5 eV of the Fermi level it is lowest (0.23) at −0.70 eV."]}, "run_times": {"this_property": ["Our DFT code, r²SCAN single point with density of states (14 atoms, 11×11×11 k-mesh, 21×21×21 k-mesh for the density of states, spin-polarised): 6.0 min on 16 vCPUs (AMD EPYC)."]}}